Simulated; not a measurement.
{"film": "amorphous In–Ta oxide (In:Ta = 5:1)", "defect": "an oxygen vacancy", "series": "Oxygen vacancies in amorphous In–Ta oxide (In:Ta = 5:1), from site to site", "method": "Plane-wave PAW DFT in our DFT code, at the one k-point (¼, ¼, ¼) and at the film's own fixed lattice. r²SCAN found the structures, with the middle of a smooth cutoff at 330 eV in the searches and then at 540 eV. HSE06, DD-PBE0 and HISS are single points at those structures, at 510 eV. DD-PBE0 has 1/ε∞ = 0.243 of exact exchange, by the film's calculated ε∞, and HISS is a double range-separated hybrid. An even number of electrons was relaxed without spin, and then tested for a lower magnetic state in r²SCAN, but in the hybrids' single points only at saddles with a narrow gap, and where Ta has about a fifth or more of r²SCAN's highest filled level. \"HSE06, relaxed\" is no single point, but has each structure converged again in HSE06. At each charge DFT relaxed starting structures about the site, and for a full shell that stayed there a learned potential proposed more. The lowest form at the site was taken, which needn't be the lowest in the cell. Where hops were searched, it then settled, step by step, into any lower minimum that it reaches with its electrons kept, either over less than 0.2 eV or, if that minimum is no hop away, by a way no higher than its lowest hop. Values are for the settled form unless they say otherwise. No search was made for single electrons on one or two Ta ions, which r²SCAN may not hold. A vacancy lies at that O site of the perfect film which is left over when all O are matched to those by the least movement, so it can move while trapped electrons stay on some of the same metals. An ionised one often settles at another site, and its main level then includes that move. Annealing, which wasn't done, would let an ionised one find lower sites and the glass close up further about it, and so raise its levels. Where no other start held two electrons, some moved metals or an O by 1 to 3 Å to make room for them, and how fast such a form arises is unknown. A hop moves an O or H by over 1.5 Å to another site, or changes what an H is bonded to. It keeps any trapped electrons at every minimum and saddle on its way, and in r²SCAN has a barrier back of at least 0.15 eV. Its barrier is r²SCAN's highest saddle over the start, with no zero-point energy or correction for images. Where it has several, those within 0.1 eV of that one were tested too, and some lower ones, as where its prefactor is large. Its rate adds the waiting time over any of them that lengthens the wait by a quarter or more in some method. An untested one may still be the slowest. A rate is along that one way, and counts no time in any minimum but the start. A hop's end may fall further. A single hop may be undone, so these aren't the activation energies of diffusion. Climbing-image nudged elastic bands (NEBs) ran towards the likeliest neighbouring minima. A saddle was sought at each hump, and any that converged was relaxed down both sides, until saddles, or NEBs with no hump, joined the two ends, or a few rounds had run. The lowest hops found are given, with each sort of end in turn. Rates are from harmonic transition-state theory with quantum modes and no thermal expansion, times Skodje and Truhlar's tunnelling factor for a parabolic barrier. A prefactor is one saddle's rate divided by exp(−barrier/kT), so it includes the zero-point energy, which the barrier leaves out. Every method's rate has r²SCAN's prefactor, in which any other mode within 15 cm⁻¹ of zero counts as 15. The modes are the whole cell's, at the lower cutoff. Structures and charges are r²SCAN's. A metal counts as bonded to O and to H within 2.65 and 2.45 Å for In and 2.6 and 2.3 Å for Ta. A bond to O is broken or made if it passes that by 0.15 Å on both sides. Coordinates are in Å from the O, the vacant site, the H or the middle of two H.", "film's_making": "The film is modelled by 6 cubic and periodic cells of 160 atoms, with no surface and no hydrogen of their own. They're fully oxidised (In at +3, Ta at +5), so no cation dopes them, and they have no carriers. A learned potential cooled each from a melt, at 30 K/ps from 1,900 to 700 K, at no pressure. Its cations began mixed at random, and cells so small can't show whether they would separate. r²SCAN relaxed the cells to zero pressure, though a cube keeps a shear stress, mostly of 1 to 2 GPa, and aged them: it put a vacancy (neutral, and +2) or a proton at each O, or a hydride beside each metal atom, relaxed, undid that and relaxed again, and kept forms that were over 0.04 eV lower with no O–O or metal–metal bond. A wider search can still find lower ones. A sputtered or ALD film isn't made so, and its structure may differ.", "known_errors": "A random sample of defects was repeated, across some tens of amorphous oxides of In or Sn with various other cations. At the same structures, 55 r²SCAN barriers differed in VASP by 0.04 eV (root mean square; 5% of their mean). Against the RPA at the same structures, 227 barriers differed by 14% of their mean in r²SCAN, 8% in HSE06, 7% in DD-PBE0 and 18% in HISS (root mean squares). On average r²SCAN's were 7% lower, and HISS's 7% higher. The following tests are of the same methods in amorphous In–Ga–Zn oxides, and not in this film. At 34 sites r²SCAN's search was repeated with twice the effort and another seed. Of their 50 lowest barriers, 37 stayed within 0.05 eV. The rest moved by a median of 24%, and three several-fold, mostly as the defect began in another form. At the full cutoff and with opposite finite differences, 12 hops' r²SCAN prefactors moved by 0.08 of a decade (root mean square; 20%), but the harmonic approximation itself wasn't tested. Converged again in cells eight times as large, in r²SCAN at the lower cutoff, 61 barriers moved by 0.10 eV (root mean square; 12% of their mean), and most where the defect rearranges the film widely. Nine more had saddles whose filled level lay over r²SCAN's conduction edge or within 0.3 eV of it, and at least four of those ionised. Even with their electrons kept at the defect, the nine fell by 25% on average (17% in HSE06 at those structures), and two by over 75%. ", "lab_check": "Nothing that this method gives for defects in this film has been checked against measurements. Against six measured amorphous oxides with Sn or Mg, HSE06's gaps were on average 31% too narrow, and HISS's and DD-PBE0's 12 and 15% off (root mean squares). What follows is of the same method in oxides of In, Ga and Zn alone. We found no measured barrier or rate that is known to be this defect's, so these values are unchecked. Models of films' anneals and transistors' drift that were built on like calculations have missed their tests against measurements.", "cell": {"atoms": "In50 Ta10 O100", "side_Å": 12.94, "film's_density_g/cm³": 7.25}, "site": "cell 5, site 77 (In3), an O that was chosen at random, apart from its cell's others", "charges": [{"charge": "+2", "start": {"vacant_O_site_in_the_perfect_film": {"its_metals_(and_how_many_O_each_has)": "In at 2.04 Å (5 O), In at 2.06 Å (4 O), In at 2.08 Å (6 O)", "Bader_charge_e": -1.26, "electron's_potential_energy_over_the_mean_at_O_eV": 0.23}}, "search": "12 relaxations at neighbouring places, 34 NEBs and 36 saddles", "hops": [{"hop": "the vacancy moves", "saddles_on_the_way": 4, "film's_change": {"furthest_move": "O by 2.22 Å", "move_over_0.5_Å": "10 O and 4 In", "bonds_broken": "6 In–O", "bonds_made": "10 In–O"}, "saddle": {"its_unstable_mode_moves_most": "O", "moving_O's_metals": "In at 2.04 Å (4 O), In at 2.10 Å (5 O), In at 2.45 Å (6 O), In at 2.59 Å (6 O)", "atoms_within_3.5_Å_of_the_moving_O_xyz": "O 0.00 0.00 0.00; In -1.22 0.17 -1.62; In 0.97 -1.65 0.88; In 2.06 1.25 0.49; O 1.26 0.13 2.21; O 0.19 2.51 0.55; In -0.65 1.26 2.17; O 2.20 -1.74 -0.91; O -0.71 -2.83 1.10; O -0.57 -2.50 -1.85; O -1.89 2.11 -1.46; O 0.37 0.02 -3.21", "imaginary_wavenumber_cm⁻¹": 101}, "end": {"metals_about_the_emptied_site": "In4"}, "end_over_the_start_eV": {"r²SCAN": -0.31, "HSE06": -0.16, "DD-PBE0": -0.16, "HISS": 0.08, "HSE06, relaxed": -0.12}, "barrier_eV": {"r²SCAN": 0.45, "HSE06": 0.48, "DD-PBE0": 0.48, "HISS": 0.56, "HSE06, relaxed": 0.52}, "barrier's_range_across_methods": {"eV": 0.12, "percent_of_their_mean": 23}, "repeats": [{"method": "Exact exchange with RPA correlation in our DFT code, on r²SCAN's orbitals, with a screening cutoff of 200 eV and at the same k-point and structures. The program warns of so coarse a mesh, but in one InGaZnO₄ cell a 2×2×2 one moved a level and two barriers by under 0.01 eV (about 1% of a barrier).", "barrier_eV": 0.52}], "zero-point_change_eV": -0.03, "rates": {"100 °C": {"prefactor_THz": 5.0, "log10_of_the_rate_per_second": {"r²SCAN": 6.7, "HSE06": 6.2, "DD-PBE0": 6.2, "HISS": 5.1, "HSE06, relaxed": 5.7}, "range_in_decades": 1.6}, "250 °C": {"prefactor_THz": 4.7, "log10_of_the_rate_per_second": {"r²SCAN": 8.4, "HSE06": 8.0, "DD-PBE0": 8.0, "HISS": 7.3, "HSE06, relaxed": 7.7}, "range_in_decades": 1.1}, "400 °C": {"prefactor_THz": 4.6, "log10_of_the_rate_per_second": {"r²SCAN": 9.3, "HSE06": 9.1, "DD-PBE0": 9.1, "HISS": 8.5, "HSE06, relaxed": 8.8}, "range_in_decades": 0.9}}}, {"hop": "the vacancy moves", "saddles_on_the_way": 4, "at_the_highest": "a rearrangement on the way", "film's_change": {"furthest_move": "O by 1.97 Å", "move_over_0.5_Å": "17 O, 9 In and 1 Ta", "bonds_broken": "11 In–O and 1 Ta–O", "bonds_made": "14 In–O"}, "saddle": {"its_unstable_mode_moves_most": "In", "moving_O's_metals": "Ta at 2.01 Å (5 O), In at 2.26 Å (5 O), In at 2.30 Å (6 O)", "atoms_within_3.5_Å_of_the_moving_O_xyz": "O 0.00 0.00 0.00; Ta 0.04 -1.87 -0.75; In 0.13 1.61 -1.58; In 2.25 -0.11 0.45; O 2.14 1.50 -1.01; O 0.77 -1.06 -2.49; O -1.57 0.59 -2.26; O 1.69 -2.27 -0.16; O -0.97 -2.70 0.72; O -1.51 -0.52 2.71; In -2.80 0.62 1.36; O 2.29 1.63 1.87", "imaginary_wavenumber_cm⁻¹": 57}, "end": {"metals_about_the_emptied_site": "Ta2"}, "end_over_the_start_eV": {"r²SCAN": 0.07, "HSE06": -0.1, "DD-PBE0": -0.08, "HISS": -0.17, "HSE06, relaxed": -0.1}, "barrier_eV": {"r²SCAN": 0.83, "HSE06": 0.81, "DD-PBE0": 0.83, "HISS": 0.89, "HSE06, relaxed": 0.82}, "barrier's_range_across_methods": {"eV": 0.08, "percent_of_their_mean": 10}, "zero-point_change_eV": -0.03, "rates": {"100 °C": {"prefactor_THz": 12.0, "log10_of_the_rate_per_second": {"r²SCAN": 1.8, "HSE06": 2.2, "DD-PBE0": 1.9, "HISS": 1.0, "HSE06, relaxed": 2.0}, "range_in_decades": 1.1}, "250 °C": {"prefactor_THz": 12.0, "log10_of_the_rate_per_second": {"r²SCAN": 5.0, "HSE06": 5.3, "DD-PBE0": 5.1, "HISS": 4.5, "HSE06, relaxed": 5.2}, "range_in_decades": 0.8}, "400 °C": {"prefactor_THz": 11.0, "log10_of_the_rate_per_second": {"r²SCAN": 6.8, "HSE06": 7.0, "DD-PBE0": 6.8, "HISS": 6.4, "HSE06, relaxed": 6.9}, "range_in_decades": 0.6}}}, {"hop": "the vacancy moves", "saddles_on_the_way": 5, "at_the_highest": "a rearrangement on the way", "film's_change": {"furthest_move": "O by 1.66 Å", "move_over_0.5_Å": "6 O and 8 In", "bonds_broken": "10 In–O", "bonds_made": "11 In–O"}, "saddle": {"its_unstable_mode_moves_most": "O", "moving_O's_metals": "In at 2.08 Å (5 O), In at 2.14 Å (5 O)", "atoms_within_3.5_Å_of_the_moving_O_xyz": "O 0.00 0.00 0.00; In 1.74 1.06 -0.45; In -2.03 0.25 -0.62; O 2.24 -1.51 -0.75; In 0.93 -1.27 -2.44; O -2.20 -1.84 -0.52; In -1.10 -0.01 2.74; O -2.41 0.99 1.41; O 1.04 3.00 -0.32; O -1.79 2.07 -1.69; O 0.66 0.68 -3.14", "imaginary_wavenumber_cm⁻¹": 157}, "end": {"metals_about_the_emptied_site": "In3"}, "end_over_the_start_eV": {"r²SCAN": 0.57, "HSE06": 0.4, "DD-PBE0": 0.41, "HISS": 0.35, "HSE06, relaxed": 0.4}, "barrier_eV": {"r²SCAN": 1.06, "HSE06": 1.14, "DD-PBE0": 1.14, "HISS": 1.32, "HSE06, relaxed": 1.15}, "barrier's_range_across_methods": {"eV": 0.27, "percent_of_their_mean": 23}, "zero-point_change_eV": -0.06, "rates": {"100 °C": {"prefactor_THz": 56.0, "log10_of_the_rate_per_second": {"r²SCAN": -0.5, "HSE06": -1.7, "DD-PBE0": -1.7, "HISS": -4.1, "HSE06, relaxed": -1.7}, "range_in_decades": 3.6}, "250 °C": {"prefactor_THz": 46.0, "log10_of_the_rate_per_second": {"r²SCAN": 3.5, "HSE06": 2.7, "DD-PBE0": 2.6, "HISS": 0.9, "HSE06, relaxed": 2.6}, "range_in_decades": 2.6}, "400 °C": {"prefactor_THz": 42.0, "log10_of_the_rate_per_second": {"r²SCAN": 5.7, "HSE06": 5.1, "DD-PBE0": 5.1, "HISS": 3.7, "HSE06, relaxed": 5.0}, "range_in_decades": 2.0}}}]}, {"charge": "0", "start": {"vacant_O_site_in_the_perfect_film": {"its_metals_(and_how_many_O_each_has)": "In at 2.04 Å (5 O), In at 2.06 Å (4 O), In at 2.08 Å (6 O)", "Bader_charge_e": -1.26, "electron's_potential_energy_over_the_mean_at_O_eV": 0.23}, "trapped_electrons": {"of_the_highest_filled_level": "In with 4 O has 16% (and gains 0.51 e), In with 3 O has 15% (and gains 0.54 e), In with 5 O has 6% (and gains 0.21 e)", "closest_of_those_metals": "In–In at 2.98 Å, against 3.62 in the perfect film"}}, "search": "13 relaxations at neighbouring places, 23 NEBs and 26 saddles", "ionising": "It can give electrons to the conduction band. In r²SCAN the lowest such way found has its top 0.82 eV over the start. That is only an upper bound, and has no rate, since the band lies well over its true edge at this k-point. That way is lower than any hop that was found at this charge, so in r²SCAN it would probably ionise first.", "hops": [{"hop": "the vacancy moves", "saddles_on_the_way": 1, "at_the_highest": "a rearrangement on the way", "film's_change": {"furthest_move": "O by 2.71 Å", "move_over_0.5_Å": "1 O and 2 In", "bonds_broken": "3 In–O and 1 Ta–O", "bonds_made": "2 In–O"}, "saddle": {"its_unstable_mode_moves_most": "O", "moving_O's_metals": "In at 2.15 Å (5 O), In at 2.21 Å (5 O), Ta at 2.27 Å (5 O)", "atoms_within_3.5_Å_of_the_moving_O_xyz": "O 0.00 0.00 0.00; In -1.80 0.49 1.08; In 0.54 1.53 -1.50; Ta 0.58 -2.03 -0.83; O 1.22 -0.86 -2.34; In 2.74 -0.13 0.57; O -1.10 0.73 -2.51; O -0.33 -2.73 0.74; O -0.81 -0.66 2.77; O 2.59 1.46 -1.01", "imaginary_wavenumber_cm⁻¹": 79}, "end": {"trapped_electrons": {"of_the_highest_filled_level": "In with 3 O has 38% (and gains 1.01 e), Ta with 4 O has 7% (and gains 0.18 e)", "closest_of_those_metals": "In–Ta at 3.18 Å, against 3.40 in the perfect film"}, "metals_about_the_emptied_site": "InTa"}, "end_over_the_start_eV": {"r²SCAN": 0.06, "HSE06": 0.13, "DD-PBE0": 0.12, "HISS": 0.17, "HSE06, relaxed": 0.13}, "barrier_eV": {"r²SCAN": 1.61, "HSE06": 1.98, "DD-PBE0": 2.01, "HISS": 2.51, "HSE06, relaxed": 1.99}, "barrier's_range_across_methods": {"eV": 0.89, "percent_of_their_mean": 44}, "zero-point_change_eV": -0.12, "rates": {"100 °C": {"prefactor_THz": 6600.0, "log10_of_the_rate_per_second": {"DD-PBE0": -11.3}}, "250 °C": {"prefactor_THz": 4400.0, "log10_of_the_rate_per_second": {"DD-PBE0": -3.7}}, "400 °C": {"prefactor_THz": 3700.0, "log10_of_the_rate_per_second": {"DD-PBE0": 0.5}}}, "notes": ["At the saddle, in r²SCAN, HSE06, HISS and relaxed HSE06, the highest filled level lies over the conduction edge or within 0.3 eV of it, so in a larger cell the band may take its electrons.", "At the saddle, in HISS, two electrons are unpaired, though the structure was found without spin.", "Its prefactor is unusually large, as the modes are much softer at the saddle. The harmonic rate may be too high."]}], "notes": ["The search went on past any minimum in which its electrons stayed on the same two metals, or in the same lone pair of a Sn, Sb or Ge, and counted that as its own site."]}], "note_on_the_runs": "A run of rough relaxations has up to four, with the time of all and the steps of the longest.", "run_times": ["rough r²SCAN relaxations of a search, in our DFT code, 7 runs (159 atoms): 78 to 709 s each on 4 vCPUs (AMD EPYC).", "rough r²SCAN bands, with their saddles and descents, in our DFT code, 57 runs (159 atoms): 167 to 7,800 s each on 4 vCPUs (AMD EPYC, Intel Xeon).", "r²SCAN saddle search and single point, in our DFT code, 5 runs (159 atoms): 367 to 1,023 s each on 8 vCPUs (Intel Xeon).", "single points in HSE06, DD-PBE0, HISS, with the search for lower states, in our DFT code, 8 runs (159 atoms): 45 to 215 s each on one H100.", "HSE06 saddle search and single point, in our DFT code, 4 runs (159 atoms): 33 to 80 s each on one H100.", "r²SCAN relaxation and single point, in our DFT code, 4 runs (159 atoms): 326 to 874 s each on 8 vCPUs (Intel Xeon).", "HSE06 relaxation and single point, in our DFT code, 4 runs (159 atoms): 24 to 26 s each on one H100.", "the whole cell's rough r²SCAN force constants, by finite differences, in our DFT code, 6 runs (159 atoms): 168 to 207 s each on one H100.", "single point with r²SCAN, then the RPA, in our DFT code, 3 runs (159 atoms): 97 to 112 s each on one H100."]}